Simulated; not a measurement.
{"property": "segregation of a dopant, solute or vacancy to a planar fault", "host": "InP", "host_structure": "zinc-blende", "fault": "coherent twin boundary on (1 1 1)", "guest": "C on a site of P, at a charge of −1", "series": ["Guests on sites of P at the coherent twin boundary on (1 1 1) in zinc-blende InP"], "definition": "A segregation energy is that of the cell with the guest at a site, less that with it at the reference, 8.2 Å from the fault's middle. A negative one means that the fault binds the guest. The twin is a rotated one, which keeps the crystal's polarity. The cell has a uniform background of opposite charge, and no free carriers. The record is for this charge alone, which needn't be the stable one. The fault is polar: in r²SCAN an electron's potential energy steps by +0.015 eV across it, as the height rises towards the cation face. So a negative guest lies 0.015 eV higher anywhere above the fault, until free carriers screen the step. Its energies are shifted to count from the crystal on the other side, with the repeated cell's own field taken out. Every method takes r²SCAN's step, so they agree more than they otherwise would. ", "method": "r²SCAN in VASP 6.6.1, with plane waves and PAW, in a fixed periodic cell of 240 sites, in which the faults lie 17 Å apart and the guest 14.6 Å from its images. The learned potential PET-MAD, which knows no charge, relaxed 20 starts, with the guest or its neighbours pushed off each site. r²SCAN relaxed every atom, from each ideal site, shaken and without symmetry. It took the PAW files P, In and C, and our own optimiser moved the atoms. Any Bader charges are critic2's, on VASP's grid, and any moments are within the PAW spheres. The plane waves had a cutoff of 500 eV, with Gaussian smearing of 0.01 eV, and energies are taken to zero width. The k-mesh was 2×2×1, shifted off Γ. Each final structure was run with and without spin, unless it had closed shells and a gap of over 0.4 eV, and the lower state kept. HSE06 and PBEsol repeated the main sites as single points on r²SCAN's structures, at 500 and 500 eV. The structures were scaled by 0.998 for PBEsol, which brings the pure host to that functional's own volume. HSE06 began from r²SCAN's spin, at the one k-point (¼, ¼, ¼) and with a coarser grid for the orbitals, and its energies add r²SCAN's change from those to its own mesh and grid. There is no spin–orbit coupling, and no vibration or temperature. Neighbours are listed out to 3.14 Å, or to 1.22 times the nearest one's distance if that is more. The clean fault's and the perfect crystal's values are from smaller cells, with their own meshes and cutoffs. VASP's warning BRMIX is harmless where it comes from starting a charged cell with neutral atoms' densities.", "known_errors": "No segregation energy has been checked against a measurement. Wider or longer cells moved ten guests' energies by 0.003 eV (3%) on average, and at most by 0.019. A search with about three times the starts, and harder shakes, changed one of 32 cases drawn at random by over 0.01 eV: an interstitial H, by 0.08. None of those guests had a lone pair. Any checks and tests that are quoted were made in another program, our DFT code, on like cells. On 33 cases in semiconductors, the two programs' segregation energies differed on average by 0.005 eV (2%) in r²SCAN and 0.004 (2%) in HSE06, and at most by 0.04 of 1.5 eV.", "segregation_energy_on_the_site_nearest_the_fault's_middle_eV": {"r2SCAN": 0.026, "HSE06": 0.021, "PBEsol": 0.023}, "agreement": "The methods agree on the sign. They span 0.005, or 21% of their mean size.", "lowest_site_near_the_fault": {"height_ang": -2.15, "segregation_energy_eV": {"r2SCAN": 0.011, "HSE06": 0.009, "PBEsol": 0.012}}, "sites": [{"height_ang": 1.29, "segregation_energy_eV": {"r2SCAN": 0.026, "HSE06": 0.021, "PBEsol": 0.023}, "r2SCAN": {"without_the_guest": {"stacking": "hexagonal", "neighbours_ang": "3 In at 2.574, 1 In at 2.582"}, "neighbours_ang": "4 In at 2.242", "move_off_the_site_ang": 0.0, "bader_charge_e": -1.2, "gap_on_a_mesh_that_misses_the_band_edges_eV": 1.57}}, {"height_ang": -2.15, "segregation_energy_eV": {"r2SCAN": 0.011, "HSE06": 0.009, "PBEsol": 0.012}, "r2SCAN": {"without_the_guest": {"stacking": "cubic", "neighbours_ang": "4 In at 2.576"}, "neighbours_ang": "4 In at 2.244", "move_off_the_site_ang": 0.01, "bader_charge_e": -1.2, "gap_on_a_mesh_that_misses_the_band_edges_eV": 1.58}}, {"height_ang": 4.72, "segregation_energy_eV": {"r2SCAN": 0.016}, "r2SCAN": {"without_the_guest": {"stacking": "cubic", "neighbours_ang": "4 In at 2.575"}, "neighbours_ang": "4 In at 2.243", "move_off_the_site_ang": 0.0, "bader_charge_e": -1.2, "gap_on_a_mesh_that_misses_the_band_edges_eV": 1.58}}, {"height_ang": -5.59, "segregation_energy_eV": {"r2SCAN": -0.001}, "r2SCAN": {"without_the_guest": {"stacking": "cubic", "neighbours_ang": "4 In at 2.575"}, "neighbours_ang": "4 In at 2.242", "move_off_the_site_ang": 0.0, "bader_charge_e": -1.2, "gap_on_a_mesh_that_misses_the_band_edges_eV": 1.59}}, {"height_ang": 8.15, "role": "the reference", "stands_at_eV": 0.015, "r2SCAN": {"without_the_guest": {"stacking": "cubic", "neighbours_ang": "4 In at 2.575"}, "neighbours_ang": "4 In at 2.242", "move_off_the_site_ang": 0.0, "bader_charge_e": -1.2, "gap_on_a_mesh_that_misses_the_band_edges_eV": 1.59}}], "clean_fault_r2SCAN": {"energy_mJ_per_m2": 8.3, "expansion_along_the_normal_ang": 0.007, "volume_for_each_site_ang3": 26.29}, "perfect_crystal_r2SCAN": {"space_group": "F-43m (216)", "unstrained_cell_to_which_the_indices_refer": {"a_ang": 5.946, "b_ang": 5.946, "c_ang": 5.946, "alpha": 90.0, "beta": 90.0, "gamma": 90.0}, "bulk_modulus_at_fixed_shape_and_sites_GPa": 70, "unstrained_gap_on_its_own_denser_mesh_eV": 0.94}, "structures_r2SCAN": {"about": "The atoms are those nearest the guest, in Å from it, with z along the fault's normal.", "cell_ang": [[12.614, -7.283, 0.0], [0.0, 14.566, 0.0], [0.0, 0.0, 34.347]], "at_a_height_of_1.29_ang": ["C 0.000 0.000 0.000", "In 0.000 -2.116 0.740", "In 1.832 1.058 0.741", "In -1.833 1.059 0.741", "In 0.000 0.001 -2.244", "P 0.001 -2.397 3.352", "P 2.076 1.199 3.353", "P -2.075 1.200 3.353", "P 0.001 -2.371 -3.378", "P -2.053 1.187 -3.378", "P 2.054 1.186 -3.378", "P 4.131 0.013 0.017", "P -2.056 -3.583 0.017", "P 2.056 -3.583 0.017", "P 2.076 3.573 0.017", "P -4.132 0.012 0.018", "P -2.076 3.573 0.017"], "at_the_reference": ["C 0.000 0.000 0.000", "In 0.001 0.002 -2.240", "In 1.834 1.059 0.739", "In 0.000 -2.117 0.740", "In -1.834 1.059 0.740", "P 2.077 1.198 3.352", "P -2.050 -1.182 -3.374", "P 0.000 -2.399 3.352", "P -2.077 1.199 3.352", "P 2.052 -1.183 -3.374", "P 0.001 2.370 -3.374", "P -2.054 -3.585 0.012", "P 2.054 -3.585 0.012", "P -4.132 0.014 0.012", "P 2.078 3.572 0.012", "P 4.133 0.014 0.012", "P -2.078 3.572 0.012"]}, "run_times": ["r²SCAN relaxation of the perfect crystal, in VASP (2 atoms): 128 s on 16 vCPUs (AMD EPYC).", "r²SCAN relaxation of a fault, with single points of it and of the perfect crystal, in VASP, 2 runs (20 to 40 atoms): 197 to 671 s each on 32 vCPUs (AMD EPYC).", "a search of a guest's sites and forms on the learned potential PET-MAD (240 atoms): 137 s on 16 vCPUs (AMD EPYC).", "r²SCAN runs of the wide cell without a guest, in VASP, 2 runs (240 atoms): 2,179 to 3,933 s each on 32 vCPUs (AMD EPYC).", "r²SCAN relaxation and single point of a guest at one site, in VASP, 5 runs (240 atoms): 3,102 to 6,612 s each on 32 vCPUs (AMD EPYC, Intel Xeon).", "HSE06 single points on r²SCAN's structures, in VASP, 3 runs (240 atoms): 8,206 to 10,574 s each on 32 vCPUs (AMD EPYC).", "PBEsol search for the perfect crystal's volume, in VASP (2 atoms): 20 s on 16 vCPUs (AMD EPYC).", "PBEsol single points on r²SCAN's structures, in VASP, 3 runs (240 atoms): 1,135 to 1,182 s each on 32 vCPUs (AMD EPYC)."]}